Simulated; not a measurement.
{"series": "Defects on a site of As in zinc-blende GaAs, at the charge 0", "what_changes": "the guest", "about": "These values are gathered from the members' own records, and the series may have further members that aren't given here. A pair of members is compared in the methods that have both. The methods disagree on it if two put it in opposite orders, each by more than any stated margin, and it's otherwise too close to tell if one is within that margin. Signs are counted likewise. A percentage is null where the mean size is within the margin. Agreement between methods doesn't show that they're right.", "quantities": [{"quantity": "the relaxation volume, in Å³", "methods_and_checks": ["Plane-wave PAW DFT, from supercells' stresses, with each method on its own lattice. Against measurements, and as a share of their mean size, HSE06 missed the volumes of 12 dopants in Si, Ge, GaAs and diamond by 20% on average, the pressure shifts of 16 levels in Si, Ge, GaAs and InP by 19%, and the traceless dipoles of 6 defects in Si and diamond by 26%, with every clear sign right. Most of those levels' shifts are largely the band's own. No other host was checked, and so no oxide or nitride."], "members": [{"member": "B on a site of As", "HSE06": -18.3, "DD-r²SCAN": -18.1, "r²SCAN": -18.5}, {"member": "Cl on a site of As", "HSE06": 2.1, "DD-r²SCAN": 2.1, "r²SCAN": 2.2}, {"member": "F on a site of As", "HSE06": -12.7, "DD-r²SCAN": -12.7, "r²SCAN": -12.7}, {"member": "Ga on a site of As", "HSE06": 9.0, "DD-r²SCAN": 7.1, "r²SCAN": 5.5}, {"member": "N on a site of As", "HSE06": -30.4, "DD-r²SCAN": -29.3, "r²SCAN": -29.3}, {"member": "Sn on a site of As", "HSE06": 13.0, "DD-r²SCAN": 12.7, "r²SCAN": 12.7}], "agreement": {"margin": 0.7, "all methods": {"on_each_member's_sign": {"agree": 6, "disagree": 0}, "on_each_pair's_order": {"agree": 15, "disagree": 0}}, "DD-r²SCAN against HSE06": {"on_each_member's_sign": {"agree": 6, "disagree": 0}, "on_each_pair's_order": {"agree": 15, "disagree": 0}, "mean_difference": -0.15, "mean_absolute_difference_as_percent_of_the_mean_size": 4.1, "mean_absolute_difference_in_changes_between_members_as_percent_of_their_mean_size": 5.3}, "r²SCAN against HSE06": {"on_each_member's_sign": {"agree": 6, "disagree": 0}, "on_each_pair's_order": {"agree": 15, "disagree": 0}, "mean_difference": -0.467, "mean_absolute_difference_as_percent_of_the_mean_size": 6.1, "mean_absolute_difference_in_changes_between_members_as_percent_of_their_mean_size": 7.8}}}]}